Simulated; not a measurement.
{"fragment": "I", "formula": "I", "covered_by": "F*, about 13.8 a nm²", "face": "RhAl(110)", "about": "Part of a network of reactions for the thermal atomic layer deposition of RhAl on itself. The slab was cut from the crystal at rev-vdW-DF2's lattice (a = 2.990 Å), and is 6.4 Å thick, with its lowest 50% of atoms held and Al and Rh outermost. In rev-vdW-DF2 it had the lowest surface energy of 8 endings of 5 low-index faces that aren't polar, each in its smallest cell, at chemical potentials midway between those of the film's equilibria with its two neighbouring solids. In rev-vdW-DF2's tests of this slab with Cl, CO and an adatom, a finer k-mesh than the energies' moved an energy of adsorption by up to 0.04 eV (2.3%), a wider cell (where the site was the same) by 0.009 eV (0.5%), and more held layers by 0.06 eV (3.7%), where the percentages are of those energies' mean size.", "method": "Plane-wave PAW DFT. rev-vdW-DF2 made the structures and vibrations, from starts that learned potentials proposed, and r²SCAN+rVV10, optB88-vdW and RPBE are single points on those structures. optB88-vdW is close kin to rev-vdW-DF2, so their agreement shows little. RPBE has no dispersion, so it binds large fragments too weakly, to the slab and to each other. A star marks what is adsorbed. Energies are electronic, with no zero-point energy unless they say so. PET-MAD ran with D3 dispersion.", "no_result": "In DFT no start left it on the surface with the layer and the slab whole, and with no bond to a spectator that would count here as another species. That doesn't show that it can't bind.", "run_times": ["a search for a fragment's layers with the learned potential PET-MAD (84 atoms): 1,673 s on 16 vCPUs (AMD EPYC).", "anneals by molecular dynamics, and relaxations with a learned potential, and not DFT (78 atoms): 96 s on one shared H100.", "relaxations with a learned potential, and not DFT, 2 runs (78 to 79 atoms): 2 s each on one shared H100.", "rev-vdW-DF2 relaxation of a slab, 9 runs (78 to 79 atoms): 61 to 704 s each on 16 vCPUs (AMD EPYC, Intel Xeon).", "rev-vdW-DF2 single point on a slab, with a search for lower electronic states, 2 runs (78 atoms): 14 to 250 s each on 16 vCPUs (AMD EPYC).", "a search for a fragment's poses with the learned potential PET-MAD (65 atoms): 32 s on 16 vCPUs (AMD EPYC).", "a search for a fragment's poses among spectators with the learned potential PET-MAD (79 atoms): 980 s on 16 vCPUs (Intel Xeon).", "r²SCAN+rVV10 single point on a slab, with a search for lower electronic states (78 atoms): 113 s on 16 vCPUs (AMD EPYC).", "optB88-vdW single point on a slab, with a search for lower electronic states (78 atoms): 41 s on 16 vCPUs (AMD EPYC).", "RPBE single point on a slab, with a search for lower electronic states (78 atoms): 48 s on 16 vCPUs (AMD EPYC)."]}